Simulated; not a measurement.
{"property": "binding of a point defect to a dislocation", "host": "W", "host_structure": "bcc", "dislocation": "1/2⟨111⟩ edge dislocation", "burgers_vector": "1/2⟨111⟩, 2.73 Å long", "line": "⟨112⟩", "glide_plane": "{110}", "defect": "Co in place of W", "series": ["Substitutes for W, and its vacancy, at the 1/2⟨111⟩ edge dislocation in W, by defect", "Co in place of W at the dislocations of W, by dislocation", "Substitutional Co at the 1/2⟨111⟩ edge dislocation in bcc elements, by host"], "definition": "The defect's energy in the perfect crystal less that at its best place found at the core, each over the same cell without it, so that a positive value means attraction. The defect is defined by the atoms added and removed, and may take any shape.", "cell": "A periodic cell of 609 atoms, 7.7 Å long along the line, has two straight dislocations of opposite sign. Each lies 24 Å from the nearest other, and the cell was strained to cancel its mean normal stresses across the line, which leaves shear stresses of up to 0.2 GPa. One dislocation takes the defect.", "method": "Plane-wave PAW DFT in our DFT code, at 0 K, with no vibrations or spin–orbit coupling. Every run has a cutoff of 330 eV (the middle of its fade, and below the program's default for many elements), with our DFT code's larger frozen core for W, and Gaussian smearing of 0.25 eV. PBEsol relaxed the structures, at its own lattice. The values in r²SCAN and RPBE are single points on those, scaled to each one's own volume. Each supercell's energy follows our DFT code's search for lower electronic states, magnetic ones included. The reference is a perfect supercell of 216 atoms with the same length along the line. Forces are under 0.02 eV/Å, with the atoms over 11 Å across the line from the defect held, on a 1×1×2 k-mesh that is shifted by a quarter step. Half-shifted meshes of 2×2×8 and 3×3×8 in the two cells, run from the same moments with no new search, change PBEsol's binding by +0.02 eV, which is added to each method's value. They also decide between places within 0.08 eV.", "search": "At the core the learned potential PET-OMat made 48 relaxations, from unlike sites and from random leaps. DFT relaxed 6 structures: the lowest of those and some sites picked for their strain or bonding. The perfect crystal was searched likewise, with 1 in DFT.", "known_errors": "This kind of calculation narrowly missed its check against measurements. r²SCAN gave 9 of 13 bindings within a factor of 1.5 (median error 18%), while H in Al, N in Fe, O in Ta and Ag in Al were 36 to 70% too weak. Differences between like cases had 13 of 16 signs right, but a median error of 53%, where 50% was allowed. That covers only the hosts Al, Fe, Ni, Cu, Ag, Ta and W. In a test with embedded-atom potentials, this cell bound a vacancy 6% more strongly in W and 2% more strongly in Fe than a cell over twice as wide. In 5 DFT repeats, a line at least half as long again changed the binding by 0.015 eV (3%) on average. In 11 random cases, a search twice as wide and from another seed changed none by over 0.03 eV (3%). On nine bindings in Al, Cu, Mo and W, eight of them in smaller cells, r²SCAN in VASP differed by 0.012 eV (2%) on average, and by at most 0.035 eV (9%). On 27 in Al, Nb and Ta it differed by 0.029 eV (4%) on average, and most for Fe, whose moments differed too: by 0.12 eV (14%) in Ta, and by 0.23 eV in Nb, where our DFT code found no binding. In 58 tests of r²SCAN, PBEsol and RPBE on small cells, these settings gave forces within 0.5% of those at 600 eV with the default cores.", "binding_energy_eV": {"PBEsol": 1.81, "r²SCAN": 1.48, "RPBE": 1.56}, "agreement": "All find attraction. They span 0.33 eV, or 20% of their mean size.", "by_place": {"about": "PBEsol's binding at each unlike place that it relaxed, on the relaxations' mesh, plus the finer meshes' change of the best place's binding. So the other rows can be 0.1 eV off.", "columns": ["x from the core's middle (Å)", "y", "the clean site's volume (% over the crystal's)", "nearest atoms", "binding (eV)"], "rows": [[-0.2, -0.8, -2.8, "12 W at 2.41–2.96 Å", 1.81], [0.7, -0.8, -3.0, "12 W at 2.41–2.96 Å", 1.77], [-1.1, -0.8, -2.9, "12 W at 2.41–2.97 Å", 1.71], [-0.2, -3.0, -5.0, "14 W at 2.58–3.17 Å", 0.51], [1.1, 1.6, 16.7, "10 W at 2.53–3.13 Å", 0.39], [-4.7, -14.0, -0.1, "14 W at 2.70–3.13 Å", -0.02, "between the dislocations"]]}, "structures_in_PBEsol": {"about": "Of the main states. Atoms are given in Å from the guest, with z along the line, and at the core y normal to {110}. The crystal's nearest neighbours are 2.73 Å apart. A Löwdin charge depends on its basis, and suits only a comparison of the two places.", "clean_core": {"atoms_unlike_the_crystal's_by_common_neighbour_analysis_in_7.73_ang_of_line": {"other": 12}}, "at_the_core": {"ang_from_the_core's_middle": 0.8, "side": "the extra half-plane's (compressed)", "clean_site's_Voronoi_volume_percent_over_the_crystal's": -2.8, "nearest_atoms": "12 W at 2.41–2.96 Å", "ang_off_its_site": 0.19, "host_atoms_that_moved_over_0.3_bonds": 0, "Lowdin_charge_e": 0.38, "moment_added_to_the_cell_muB": 0.0, "atoms": ["Co 0.00 0.00 0.00", "W 2.39 0.32 0.10", "W -2.39 0.33 -0.09", "W -0.87 -2.03 1.28", "W 0.87 -2.04 -1.28", "W -0.81 0.18 -2.62", "W 0.82 0.18 2.62", "W 0.60 2.45 1.27", "W -0.65 2.45 -1.26", "W -1.72 -2.00 -1.29", "W 1.72 -2.01 1.29", "W 1.63 0.22 -2.45", "W -1.63 0.23 2.46", "W 2.74 2.60 -1.23", "W -2.76 2.62 1.24"]}, "in_the_perfect_crystal": {"nearest_atoms": "14 W at 2.72–3.12 Å", "ang_off_its_site": 0.0, "host_atoms_that_moved_over_0.3_bonds": 0, "Lowdin_charge_e": 0.5, "moment_added_to_the_cell_muB": 1.9, "guest's_Hirshfeld_moment_muB": 1.4, "atoms": ["Co 0.00 0.00 0.00", "W -0.91 2.22 1.28", "W 0.91 -2.22 -1.28", "W 2.72 0.00 0.00", "W -2.72 0.00 0.00", "W 0.90 0.00 2.57", "W -0.91 -2.22 1.29", "W -0.90 0.00 -2.57", "W 0.91 2.22 -1.29", "W 1.80 2.21 1.27", "W -1.80 0.00 2.55", "W 1.80 0.00 -2.55", "W -1.80 -2.21 -1.28", "W 1.80 -2.21 1.28", "W -1.80 2.21 -1.28"]}}, "run_times": ["PBEsol relaxation of the host alone in the dipole's cell, with a search for lower electronic states, in our DFT code (609 atoms): 160 s on one H200.", "a search of a defect's sites and shapes, with the learned potential PET-OMat, 2 runs (216 to 609 atoms): 69 to 116 s each on 16 vCPUs (AMD EPYC, Intel Xeon).", "PBEsol relaxation of the defect in the dipole's cell, with a search for lower electronic states, in our DFT code, 6 runs (609 atoms): 113 to 231 s each on one H100.", "PBEsol single point of the host alone in the dipole's cell, on a finer mesh, in our DFT code (609 atoms): 91 s on one H200.", "PBEsol single point of the defect in the dipole's cell, on a finer mesh, in our DFT code, 2 runs (609 atoms): 89 s each on one H100.", "r²SCAN single point of the defect in the dipole's cell, with a search for lower electronic states, in our DFT code (609 atoms): 101 s on one H100.", "r²SCAN single point of the host alone in the dipole's cell, with a search for lower electronic states, in our DFT code (609 atoms): 192 s on one H200.", "RPBE single point of the defect in the dipole's cell, with a search for lower electronic states, in our DFT code (609 atoms): 154 s on one H100.", "RPBE single point of the host alone in the dipole's cell, with a search for lower electronic states, in our DFT code (609 atoms): 109 s on one H200.", "PBEsol relaxation of the host alone in the perfect supercell, with a search for lower electronic states, in our DFT code (216 atoms): 879 s on 8 vCPUs (AMD EPYC).", "PBEsol relaxation of the defect in the perfect supercell, with a search for lower electronic states, in our DFT code, which lacked memory, which ended unfinished: 1,049 s on 8 vCPUs (AMD EPYC).", "PBEsol relaxation of the defect in the perfect supercell, with a search for lower electronic states, in our DFT code (216 atoms): 569 s on 16 vCPUs (AMD EPYC).", "PBEsol single point of the host alone in the perfect supercell, on a finer mesh, in our DFT code (216 atoms): 26 s on one H200.", "PBEsol single point of the defect in the perfect supercell, on a finer mesh, in our DFT code (216 atoms): 49 s on one H200.", "r²SCAN single point of the defect in the perfect supercell, with a search for lower electronic states, in our DFT code (216 atoms): 937 s on 8 vCPUs (AMD EPYC).", "r²SCAN single point of the host alone in the perfect supercell, with a search for lower electronic states, in our DFT code (216 atoms): 1,447 s on 8 vCPUs (AMD EPYC).", "RPBE single point of the defect in the perfect supercell, with a search for lower electronic states, in our DFT code (216 atoms): 1,014 s on 8 vCPUs (AMD EPYC).", "RPBE single point of the host alone in the perfect supercell, with a search for lower electronic states, in our DFT code (216 atoms): 934 s on 8 vCPUs (AMD EPYC)."]}